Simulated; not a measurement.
{"formula": "Gd3NiGa5", "space_group": "P-62m", "property": "Bader charges", "method": {"name": "r²SCAN, with Bader's analysis of the density", "program": "our DFT code", "known_error": "In our tests on over 100 crystals, our DFT code's and VASP's mean charges of an element differed by 0.01 e in the median, and by about 0.3 e at most, in perchlorates, where our DFT code's match a calculation with all the electrons."}, "notes": ["Sites are numbered by element in the order of the structure's list, and are given only where an element's atoms differ by 0.05 e or more.", "A Bader charge is not an oxidation state: in a salt it's usually smaller, and in an alloy it also counts how the atoms share the space.", "Our own script averages the atoms' charges, and gives any maximum of the density on a bond between two like atoms of a non-metal or metalloid to those atoms.", "Electrons between the atoms, as in an electride, count as an atom's unless the density has a maximum there.", "The remaining notes are on the crystal's structure and ground state.", "r²SCAN can choose the wrong magnetic order in a metal."], "caution": "The crystal's structure or ground state is in some doubt; see the notes after the results.", "structure": {"cell": {"a": 6.921, "c": 4.242}, "sites": [["Gd", "3f", 0.4024, 0, 0], ["Ni", "1a", 0, 0, 0], ["Ga", "2d", "1/3", "2/3", 0.5], ["Ga", "3g", 0.767, 0, 0.5]], "relaxed_in": "r²SCAN", "starting_structure": "a guess, made by putting other elements into another crystal's structure, and relaxing or resizing it with learned potentials"}, "values": {"mean_charges_e": {"Gd": 1.4, "Ni": -0.79, "Ga": -0.68}, "charges_of_unlike_sites_e": {"Ga1": -1.12, "Ga2": -0.39}, "mean_basin_volumes_Å3": {"Gd": 18.2, "Ni": 16.9, "Ga": 20.9}}, "ground_state": {"method": "r²SCAN", "program": "our DFT code", "energy_above_hull_meV_per_atom": 27, "magnetic_order": "ferrimagnetic", "kind_of_order_is_decided_in_this_method": false}, "notes_on_the_results": {"notes": ["The remaining notes are on the crystal's structure and ground state.", "The magnetic order is undecided, since the lowest states are too close to rank with confidence.", "In its magnetic order, a distortion strains the crystal by up to 0.2%, which is averaged out in the structure that is given."]}, "run_times": {"this_property": ["Our DFT code, r²SCAN single point with Bader charges (9 atoms, 768 k-points, spin-polarised): 82 s on 16 vCPUs (Intel Xeon)."]}}